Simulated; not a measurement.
{"material": "P6₃/mmc Zr₂InN(0001) on Fm-3m CeO₂(111)", "family": "metals on semiconductors and insulators", "design": {"substrate": "CeO2", "film": "Zr2InN", "fit": 1}, "method": "One abrupt interface between two stoichiometric slabs in vacuum, at 0 K, with the film strained to the substrate. Indices are on the axes of each space group's standard setting. Each crystal was relaxed beforehand in r²SCAN+rVV10 in VASP. The learned potential PET-MAD ranked its faces and endings, and with D3 chose the arrangement, and but for magnetic metals and some other magnets set the film's thinning and inner displacements and each slab's far face, which DFT holds as they are. r²SCAN+rVV10 in our DFT code (PAW, 480 eV, dipole correction) relaxed up to 6 Å on each side of the interface, and the same atoms of each slab alone, for up to three pairs of endings. The values are those of the pair with the highest work of separation less the cost of its two cuts, which is the potential's less what the bare slabs gain in DFT. Band edges are those of the unstrained bulk crystals in HSE06, plus any spin–orbit shift from r²SCAN in VASP, lined up by the atoms' potentials in each slab's middle, and followed to the interface along any field there.", "check_against_measurements": {"summary": "The barriers were compared with published measurements on 249 pairs, whatever face was measured and with a pair's two barriers related by its measured gap, and were 0.45 eV off for electrons and 0.53 for holes (root mean square), with the largest misses on wide gaps. Their differences between two substrates under one metal beat predicting none, though for electrons only narrowly without the gaps of over 5 eV, but those between two metals on one substrate didn't: they were 0.44 eV off against 0.38, though 70% of those measured at 0.2 eV or more had the right sign. The works were compared with those of 62 pairs, mostly from liquid drops on ceramics or glass and then raised by 28% (the median by which the solid metals' calculated surface energies exceed their liquids' measured surface tensions), and were 0.76 J/m² too high on average, most of all on nitrides, SiC and diamond, and their differences were worse than predicting none (1.04 against 0.54 J/m²). The dipole is unchecked. Where two metals' barriers were calculated to differ by 0.65 eV or more, the measured difference was typically a third of that, so a ranking of metals is the calculation's, and may not hold in real contacts. The 25 electron barriers that were calculated at 0.6 eV or less, with 1.5 eV or more for holes, were 0.5 eV too low on average. About a fifth of the library was added after this comparison: most of its magnets, ordered alloys and semimetals, every crystal of over 24 atoms, and those with Pr, Nd or a noble gas. Eleven electron barriers with those metals, seven of them Cr's, were then 0.77 eV off, or 0.43 without Cr on BN, which was 2.2 eV too low. Three more were stopped unfinished.", "properties": {"electron barrier": {"bar": "missed, with an error in a change of substrate of 0.63 eV, against a bar of 0.40 and 1.31 for predicting no change", "least_change_taken_as_resolved": "0.65 eV"}, "hole barrier": {"bar": "missed, with an error in a change of substrate of 0.80 eV, against a bar of 0.40 and 1.71 for predicting no change", "least_change_taken_as_resolved": "0.8 eV"}}, "failed": {"a barrier's change between two metals on one substrate": "an error of 0.44 eV, against a bar of 0.40 and 0.38 for predicting no change", "work of separation": "an error in a change of 1.04 J/m², against a bar of 0.45 and 0.54 for predicting no change"}}, "known_limit": "Against measurements of liquid metals on crystals with a gap, this method's works of separation did worse than predicting no change. They are those of ideal, clean faces, and can be many times the measured ones, above all on diamond, SiC and nitrides.", "warnings": ["Nothing tests how far the two crystals would react in time, or whether this interface could be grown. Other faces, endings or oxygen contents can give very different values."], "caution": "Some of these results are doubtful; see the notes after them.", "substrate": {"formula": "CeO2", "space_group": "Fm-3m", "lattice_lengths_A": [5.422, 5.422, 5.422], "face": "(111)", "cells_in_the_ending": 1, "outer_planes_before_relaxing": "O, Ce at 0.8 Å, O at 1.6 Å", "on_the_relaxed_bare_face": "each element's outermost atom lies at a depth of 0.0 Å for O and 0.8 Å for Ce", "hse06_gap_eV": 3.48, "r2scan_rvv10_gap_without_spin_orbit_coupling_eV": 2.23, "spin_orbit_coupling_included": true, "bare_ionisation_energy_eV": 7.22, "bare_electron_affinity_eV": 3.74}, "film": {"formula": "Zr2InN", "space_group": "P6_3/mmc", "lattice_lengths_A": [3.285, 3.285, 14.876], "face": "(0001)", "cells_in_the_ending": 1, "outer_planes_before_relaxing": "Zr, N at 1.3 Å, Zr at 2.5 Å", "on_the_relaxed_bare_face": "each element's outermost atom lies at a depth of 0.0 Å for Zr, 1.2 Å for N and 4.9 Å for In", "note": "The lattice lengths are the unstrained crystal's, and the bare levels the strained film's.", "bare_work_function_eV": 4.6}, "fit": "4 cells of Zr₂InN(0001) on 3 of CeO₂(111), with [2-1-10] along [1-21], in 38.2 Å² and 86 atoms; the film is strained by +1.1% and +1.1% in the plane and −0.9% along its normal", "values": {"electron_barrier_eV": 0.71, "hole_barrier_eV": 2.77, "work_of_separation_J_per_m2": 3.24, "shortest_distance_across_A": 2.03, "interface_dipole_eV": 0.16}, "standard_errors": {"electron_barrier_eV": 0.2, "hole_barrier_eV": 0.2, "interface_dipole_eV": 0.2}, "definitions": {"electron_barrier_eV": "The substrate's conduction edge less the Fermi level.", "hole_barrier_eV": "The Fermi level less the substrate's valence edge.", "work_of_separation_J_per_m2": "The energy to part the interface into two relaxed slabs, with the film still strained.", "shortest_distance_across_A": "The shortest distance between an atom of the substrate and one of the film.", "interface_dipole_eV": "How far joining raises the film's levels against the substrate's, from where a common vacuum level puts them.", "standard_errors": "Rough allowances for tied endings, a field in a slab, charge in r²SCAN's bands or a semimetal's gap on the k-mesh. They aren't statistical, and leave out the method's own error."}, "search": ["the learned potential PET-MAD, with D3's dispersion, relaxed 32 placings of 2 pairs of endings, and has a work of separation of 3.61 J/m² for this one", "CeO₂ ends, before relaxing and in one cell of its face, in O, Ce at 0.8 Å, O at 1.6 Å", "Zr₂InN ends, before relaxing and in one cell of its face, in Zr, N at 1.3 Å, Zr at 2.5 Å"], "other_endings": [], "bonding": "shortest distance across 2.03 Å (Zr–O, the film's atom first); contacts within 1.17 times their covalent radii and 0.7 Å of both atoms' shortest: Zr–O 18.3 per nm² at 2.03–2.37 Å", "structure": {"cell_A": [[0.0, 6.641, 0.0], [-5.751, -3.32, 0.0], [0.0, 0.0, 44.8]], "symbols": "O Ce O O Ce O O Ce O O Ce O O Ce O O Ce O O Ce O O Ce O O Ce O O Ce O O Ce O O Ce O O Ce O O Ce O O Ce O O Ce O O Ce O O Ce O In Zr N Zr In Zr N Zr In Zr N Zr In Zr N Zr In Zr N Zr In Zr N Zr In Zr N Zr In Zr N Zr", "substrate_atoms": 54, "positions_from_the_learned_potential_A": [[-3.83, 0.0, 6.58], [-1.92, 1.11, 7.33], [-3.83, 2.21, 8.13], [-1.92, 1.11, 9.65], [-3.84, 2.22, 10.45], [-3.83, -0.0, 11.22], [-3.83, 2.21, 12.79], [-3.83, 0.0, 13.57], [-1.92, 1.11, 14.35], [-3.83, 0.0, 15.92], [-1.92, 1.11, 16.7], [-3.83, 2.21, 17.48], [-1.92, 1.11, 19.11], [-3.84, 2.21, 19.79], [-3.84, -0.04, 20.71], [-3.82, 2.14, 22.37], [-3.85, -0.06, 22.92], [-1.91, 1.1, 24.61], [-5.75, 3.32, 6.58], [-3.83, 4.43, 7.33], [-5.75, -1.11, 8.13], [-3.83, -2.21, 9.65], [-0.0, 2.22, 10.45], [-5.75, 3.32, 11.22], [0.0, 2.21, 12.79], [-0.0, 0.0, 13.57], [-3.83, 4.43, 14.35], [-0.0, 0.0, 15.92], [-3.83, -2.21, 16.7], [0.0, 2.21, 17.48], [-3.83, 4.43, 19.08], [-0.01, 2.22, 19.79], [-5.72, 3.33, 20.71], [-0.07, 2.24, 22.37], [-5.7, 3.34, 22.92], [-3.84, -2.22, 23.88], [-1.91, 3.32, 6.58], [-5.75, 1.11, 7.33], [-1.92, 5.54, 8.13], [-5.75, 1.11, 9.65], [-1.92, -1.1, 10.45], [-1.92, 3.32, 11.22], [-1.92, 5.53, 12.79], [-1.92, 3.32, 13.57], [-5.75, 1.11, 14.35], [-1.92, 3.32, 15.92], [0.0, 4.43, 16.7], [-1.92, 5.53, 17.48], [-5.75, 1.1, 19.1], [-1.92, -1.1, 19.79], [-1.95, 3.34, 20.71], [-1.86, -1.06, 22.37], [-1.97, 3.36, 22.92], [-0.0, 4.42, 24.54], [-1.91, 4.42, 38.22], [-0.96, 2.76, 35.74], [-2.88, 2.76, 34.53], [-1.92, 4.42, 33.28], [-0.96, 2.76, 30.83], [-1.91, 4.42, 28.4], [-2.84, 2.73, 27.17], [-0.91, 2.77, 25.9], [-1.91, 1.1, 38.22], [-0.96, 6.08, 35.74], [-2.88, -0.56, 34.53], [-1.92, 1.1, 33.28], [-0.96, 6.08, 30.83], [-1.92, 1.1, 28.41], [-2.87, -0.52, 27.17], [-0.98, 6.03, 25.9], [-4.79, 2.76, 38.22], [-3.84, 1.1, 35.74], [-0.0, 4.42, 34.53], [-4.79, 2.76, 33.28], [-3.83, 1.1, 30.83], [-4.79, 2.76, 28.39], [-5.75, 1.1, 27.25], [-3.87, 1.14, 25.9], [-4.79, -0.56, 38.22], [-3.84, 4.42, 35.74], [-0.0, 1.1, 34.53], [-4.79, -0.56, 33.28], [-3.83, 4.42, 30.83], [-4.79, -0.56, 28.4], [-0.04, 1.08, 27.16], [-3.83, 4.42, 25.88]], "relaxed_positions_A": [[-3.83, 0.0, 6.58], [-1.92, 1.11, 7.33], [-3.83, 2.21, 8.13], [-1.92, 1.11, 9.65], [-3.84, 2.22, 10.45], [-3.83, -0.0, 11.22], [-3.83, 2.21, 12.79], [-3.83, 0.0, 13.57], [-1.92, 1.11, 14.35], [-3.83, 0.0, 15.92], [-1.92, 1.11, 16.7], [-3.83, 2.21, 17.48], [-1.92, 1.11, 19.1], [-3.83, 2.21, 19.8], [-3.84, -0.04, 20.71], [-3.83, 2.15, 22.36], [-3.84, -0.06, 22.93], [-1.91, 1.11, 24.6], [-5.75, 3.32, 6.58], [-3.83, 4.43, 7.33], [-5.75, -1.11, 8.13], [-3.83, -2.21, 9.65], [-0.0, 2.22, 10.45], [-5.75, 3.32, 11.22], [0.0, 2.21, 12.79], [0.0, 0.0, 13.57], [-3.83, 4.43, 14.35], [0.0, 0.0, 15.92], [-3.83, -2.21, 16.7], [0.0, 2.21, 17.48], [-3.83, 4.43, 19.07], [-0.0, 2.21, 19.8], [-5.72, 3.34, 20.71], [-0.06, 2.24, 22.36], [-5.7, 3.34, 22.93], [-3.84, -2.21, 23.87], [-1.91, 3.32, 6.58], [-5.75, 1.11, 7.33], [-1.92, 5.54, 8.13], [-5.75, 1.11, 9.65], [-1.92, -1.1, 10.45], [-1.92, 3.32, 11.22], [-1.92, 5.53, 12.79], [-1.92, 3.32, 13.57], [-5.75, 1.11, 14.35], [-1.92, 3.32, 15.92], [0.0, 4.43, 16.7], [-1.92, 5.53, 17.48], [-5.75, 1.11, 19.09], [-1.92, -1.11, 19.8], [-1.95, 3.34, 20.71], [-1.87, -1.07, 22.36], [-1.96, 3.36, 22.93], [0.0, 4.42, 24.51], [-1.91, 4.42, 38.24], [-0.96, 2.76, 35.76], [-2.87, 2.76, 34.55], [-1.92, 4.43, 33.3], [-0.96, 2.76, 30.85], [-1.91, 4.43, 28.4], [-2.84, 2.75, 27.18], [-0.92, 2.79, 25.93], [-1.91, 1.1, 38.24], [-0.96, 6.09, 35.76], [-2.87, -0.56, 34.55], [-1.92, 1.11, 33.3], [-0.96, 6.08, 30.85], [-1.91, 1.1, 28.4], [-2.88, -0.52, 27.18], [-0.95, 6.02, 25.93], [-4.78, 2.76, 38.24], [-3.84, 1.1, 35.76], [0.0, 4.43, 34.55], [-4.79, 2.77, 33.3], [-3.83, 1.1, 30.85], [-4.78, 2.76, 28.4], [-5.75, 1.1, 27.25], [-3.88, 1.12, 25.93], [-4.78, -0.56, 38.24], [-3.84, 4.43, 35.76], [0.0, 1.1, 34.55], [-4.79, -0.55, 33.3], [-3.83, 4.42, 30.85], [-4.8, -0.56, 28.4], [-0.03, 1.08, 27.18], [-3.83, 4.42, 25.89]], "largest_force_eV_per_A": 0.048}, "notes_on_the_results": {"warnings": ["The Fermi level has reached r²SCAN's own conduction band, whose carriers hold it back, so the barriers are less sure. The edges are read just behind the relaxed atoms."]}, "run_times": ["structure search with the learned potential PET-MAD and D3 (86 atoms): 173 s on 16 vCPUs (AMD EPYC).", "r²SCAN+rVV10 potentials and edges of a bulk crystal in our DFT code (3 atoms): 14 s on 16 vCPUs (AMD EPYC).", "HSE06 band edges of a bulk crystal in our DFT code (3 atoms): 74 s on 16 vCPUs (AMD EPYC).", "r²SCAN+rVV10 relaxation of a slab in our DFT code, 2 runs (54 to 86 atoms): 330 to 4,610 s each on 16 vCPUs (AMD EPYC).", "r²SCAN+rVV10 single point of a slab in our DFT code, 2 runs (54 to 86 atoms): 281 to 2,273 s each on 16 vCPUs (AMD EPYC).", "r²SCAN+rVV10 relaxation of a slab in our DFT code (32 atoms): 39 s on 16 vCPUs (AMD EPYC).", "r²SCAN+rVV10 single point of a slab in our DFT code (32 atoms): 15 s on 16 vCPUs (AMD EPYC)."]}